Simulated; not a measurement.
{"series": "Wet etching by OH⁻, with 1 further water molecule: Si(OH)₃ bound to SiH₃ through a bridge", "what_changes": "the bridge", "about": "These values are gathered from the members' own records, and the series may have further members that aren't given here. A pair of members is compared in the methods that have both. The methods disagree on it if two put it in opposite orders, each by more than any stated margin, and it's otherwise too close to tell if one is within that margin. Signs are counted likewise. A percentage is null where the mean size is within the margin. Agreement between methods doesn't show that they're right.", "quantities": [{"quantity": "the free-energy barrier at 25 °C, in kJ/mol, as the largest rise from the separate reactants, their complex or an intermediate", "methods_and_checks": ["Each cluster is a free molecule, whose name gives the bond that breaks after a dash, or as atoms 1 and 2 of its SMILES, and one step's rate isn't a film's etch rate. The functionals' values are def2-TZVPD single points by PySCF 2.15.1, in SMD water unless another continuum is named, on B3LYP-D4's structures, which a learned potential proposed, and with B3LYP-D4's vibrations. Any CCSD(T) is Psi4 1.11's DLPNO, with MP2's correction to the basis limit and ωB97M-V's solvation. The separate reactants are the cluster alone, and the etchant with its waters, each at 1 mol/L but for water, which is pure. Every method's barrier is along the path whose top is the lowest found by ωB97M-V, though it may start from a minimum beside that path, and every method's highest free energy is on that same path, which needn't be the lowest by the other methods. These calculations missed their check against measurements. ωB97M-V's barriers are 13 kJ/mol (17%) off on average for molecules in water, and order 49 of 53 clearly different pairs rightly, but its differences are about as far off as the measured ones are large. Against films' etch rates it's 27 kJ/mol (30%) off for Si, Ge and their compounds, and 44 (54%) too low for metals' oxides. It orders only 24 of 35 clear pairs of films rightly, and wrongly makes nitride faster than silica in dilute HF, and Ge slower than Si in H₂O₂.", "The continuum alone hydrates a small ion too weakly, so with few waters the separate reactants lie too high, by tens of kJ/mol where there are none, and the levels above them are too low. The barrier can still be much higher, with so little water to carry a proton or hydrate the group that leaves.", "Water's own path also runs in such a bath, so a barrier above water's doesn't mean that this etchant slows the step."], "members": [{"member": "Si(OH)₃–OSiH₃", "note": "Associative.", "ωB97M-V": 48.5, "PBE0-D3(BJ)": 53.8, "r²SCAN-D4": 49.4, "LC-ωPBE-D3(BJ)": 51.8, "CCSD(T)": 51.8, "ωB97M-V in C-PCM": 41.7}, {"member": "Si(OH)₃–NHSiH₃", "note": "Associative.", "ωB97M-V": 51.4, "PBE0-D3(BJ)": 54.6, "r²SCAN-D4": 51.4, "LC-ωPBE-D3(BJ)": 52.3, "CCSD(T)": 54.6, "ωB97M-V in C-PCM": 53.1}, {"member": "Si(OH)₃–CH₂SiH₃", "note": "Associative.", "ωB97M-V": 88.0, "PBE0-D3(BJ)": 92.9, "r²SCAN-D4": 90.5, "LC-ωPBE-D3(BJ)": 98.7, "CCSD(T)": 89.2, "ωB97M-V in C-PCM": 78.8}], "agreement": {"margin": 4.0, "all methods": {"on_each_member's_sign": {"agree": 3, "disagree": 0}, "on_each_pair's_order": {"agree": 2, "disagree": 0, "too_close_to_tell": 1}}, "PBE0-D3(BJ) against ωB97M-V": {"on_each_member's_sign": {"agree": 3, "disagree": 0}, "on_each_pair's_order": {"agree": 2, "disagree": 0, "too_close_to_tell": 1}, "mean_difference": 4.47, "mean_absolute_difference_as_percent_of_the_mean_size": 7.1, "mean_absolute_difference_in_changes_between_members_as_percent_of_their_mean_size": 5.3}, "r²SCAN-D4 against ωB97M-V": {"on_each_member's_sign": {"agree": 3, "disagree": 0}, "on_each_pair's_order": {"agree": 2, "disagree": 0, "too_close_to_tell": 1}, "mean_difference": 1.13, "mean_absolute_difference_as_percent_of_the_mean_size": 1.8, "mean_absolute_difference_in_changes_between_members_as_percent_of_their_mean_size": 6.3}, "LC-ωPBE-D3(BJ) against ωB97M-V": {"on_each_member's_sign": {"agree": 3, "disagree": 0}, "on_each_pair's_order": {"agree": 2, "disagree": 0, "too_close_to_tell": 1}, "mean_difference": 4.97, "mean_absolute_difference_as_percent_of_the_mean_size": 7.9, "mean_absolute_difference_in_changes_between_members_as_percent_of_their_mean_size": 24.8}, "CCSD(T) against ωB97M-V": {"on_each_member's_sign": {"agree": 3, "disagree": 0}, "on_each_pair's_order": {"agree": 2, "disagree": 0, "too_close_to_tell": 1}, "mean_difference": 2.57, "mean_absolute_difference_as_percent_of_the_mean_size": 4.1, "mean_absolute_difference_in_changes_between_members_as_percent_of_their_mean_size": 5.3}, "ωB97M-V in C-PCM against ωB97M-V": {"on_each_member's_sign": {"agree": 3, "disagree": 0}, "on_each_pair's_order": {"agree": 2, "disagree": 0, "too_close_to_tell": 1}, "mean_difference": -4.77, "mean_absolute_difference_as_percent_of_the_mean_size": 9.4, "mean_absolute_difference_in_changes_between_members_as_percent_of_their_mean_size": 27.6}}}, {"quantity": "the path's highest free energy above the separate reactants at 25 °C, in kJ/mol", "methods_and_checks": ["Each cluster is a free molecule, whose name gives the bond that breaks after a dash, or as atoms 1 and 2 of its SMILES, and one step's rate isn't a film's etch rate. The functionals' values are def2-TZVPD single points by PySCF 2.15.1, in SMD water unless another continuum is named, on B3LYP-D4's structures, which a learned potential proposed, and with B3LYP-D4's vibrations. Any CCSD(T) is Psi4 1.11's DLPNO, with MP2's correction to the basis limit and ωB97M-V's solvation. The separate reactants are the cluster alone, and the etchant with its waters, each at 1 mol/L but for water, which is pure. Every method's barrier is along the path whose top is the lowest found by ωB97M-V, though it may start from a minimum beside that path, and every method's highest free energy is on that same path, which needn't be the lowest by the other methods. These calculations missed their check against measurements. ωB97M-V's barriers are 13 kJ/mol (17%) off on average for molecules in water, and order 49 of 53 clearly different pairs rightly, but its differences are about as far off as the measured ones are large. Against films' etch rates it's 27 kJ/mol (30%) off for Si, Ge and their compounds, and 44 (54%) too low for metals' oxides. It orders only 24 of 35 clear pairs of films rightly, and wrongly makes nitride faster than silica in dilute HF, and Ge slower than Si in H₂O₂.", "The continuum alone hydrates a small ion too weakly, so with few waters the separate reactants lie too high, by tens of kJ/mol where there are none, and the levels above them are too low. The barrier can still be much higher, with so little water to carry a proton or hydrate the group that leaves.", "Water's own path also runs in such a bath, so a barrier above water's doesn't mean that this etchant slows the step."], "members": [{"member": "Si(OH)₃–OSiH₃", "ωB97M-V": 17.6, "PBE0-D3(BJ)": 20.5, "r²SCAN-D4": 13.1, "LC-ωPBE-D3(BJ)": 24.7, "CCSD(T)": 21.1, "ωB97M-V in C-PCM": 0.2}, {"member": "Si(OH)₃–NHSiH₃", "ωB97M-V": 26.8, "PBE0-D3(BJ)": 27.5, "r²SCAN-D4": 20.8, "LC-ωPBE-D3(BJ)": 31.8, "CCSD(T)": 28.7, "ωB97M-V in C-PCM": 16.7}, {"member": "Si(OH)₃–CH₂SiH₃", "ωB97M-V": 65.1, "PBE0-D3(BJ)": 67.2, "r²SCAN-D4": 61.4, "LC-ωPBE-D3(BJ)": 79.9, "CCSD(T)": 65.0, "ωB97M-V in C-PCM": 45.5}], "agreement": {"margin": 4.0, "all methods": {"on_each_member's_sign": {"agree": 2, "disagree": 0, "too_close_to_tell": 1}, "on_each_pair's_order": {"agree": 3, "disagree": 0}}, "PBE0-D3(BJ) against ωB97M-V": {"on_each_member's_sign": {"agree": 3, "disagree": 0}, "on_each_pair's_order": {"agree": 3, "disagree": 0}, "mean_difference": 1.9, "mean_absolute_difference_as_percent_of_the_mean_size": 5.2, "mean_absolute_difference_in_changes_between_members_as_percent_of_their_mean_size": 4.6}, "r²SCAN-D4 against ωB97M-V": {"on_each_member's_sign": {"agree": 3, "disagree": 0}, "on_each_pair's_order": {"agree": 3, "disagree": 0}, "mean_difference": -4.73, "mean_absolute_difference_as_percent_of_the_mean_size": 13.0, "mean_absolute_difference_in_changes_between_members_as_percent_of_their_mean_size": 4.8}, "LC-ωPBE-D3(BJ) against ωB97M-V": {"on_each_member's_sign": {"agree": 3, "disagree": 0}, "on_each_pair's_order": {"agree": 3, "disagree": 0}, "mean_difference": 8.97, "mean_absolute_difference_as_percent_of_the_mean_size": 24.6, "mean_absolute_difference_in_changes_between_members_as_percent_of_their_mean_size": 20.6}, "CCSD(T) against ωB97M-V": {"on_each_member's_sign": {"agree": 3, "disagree": 0}, "on_each_pair's_order": {"agree": 3, "disagree": 0}, "mean_difference": 1.77, "mean_absolute_difference_as_percent_of_the_mean_size": 5.0, "mean_absolute_difference_in_changes_between_members_as_percent_of_their_mean_size": 7.6}, "ωB97M-V in C-PCM against ωB97M-V": {"on_each_member's_sign": {"agree": 2, "disagree": 0, "too_close_to_tell": 1}, "on_each_pair's_order": {"agree": 3, "disagree": 0}, "mean_difference": -15.7, "mean_absolute_difference_as_percent_of_the_mean_size": 43.0, "mean_absolute_difference_in_changes_between_members_as_percent_of_their_mean_size": 20.0}}}]}